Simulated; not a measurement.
{"property": "cleavage with guests", "host": "Al", "host_structure": "fcc", "plane": "(1 1 1)", "guest": "O between sites", "coverage": "3.63 per nm², which is 1 in 4 of the plane's own cells", "series": ["The cleavage of fcc Al on (1 1 1), with guests between sites, 1 in 4 cells", "The cleavage of fcc Al on (1 1 1), with O between sites"], "definition": "The guests lie in an ordered sheet at the cut. The work of separation is the energy to part the crystal at a cut, per unit area, and so is the sum of the two new faces' energies. The rigid one moves the two sides apart with no atom relaxed, and the traction is its slope with the opening. The relaxed work's change for each guest is the guest's energy on the new face less that in the crystal, which is the segregation energy in Rice and Wang's theory of embrittlement. A negative one weakens the crystal. The number of guests is fixed, as in a fast fracture, and every cell is neutral. The relaxed work takes them from their lowest form in the crystal to their lowest on a face, and the rigid one parts the crystal as it has relaxed around them. The rigid values are those of one cut. The cut one layer further along, or one that leaves the guests on the other half, can be weaker. Other defects of the same atoms in the crystal, such as a guest on a host atom's site, with that atom pushed out, weren't searched, and may be lower. The z axis is the plane's normal, so a slab's upper face is (1 1 1).", "method": "r²SCAN in VASP 6.6.1 (a patched build), on 28 sites that are 16.1 Å thick, in a cell of 5.64 × 5.64 Å at 60°, with about 12.5 Å of vacuum once they're apart. The learned potential PET-MAD ranked the plane's cuts, of which r²SCAN's lowest was taken, and searched the clean faces for a reconstruction in this cell. It then relaxed the guest from a grid over the faces and from just under them, and from the crystal's empty spheres near the cut, in 139 relaxations. r²SCAN relaxed the lowest forms, and every value and structure here is DFT's. In the crystal the plane's lattice and the cell's lean were held, and its height relaxed on the coarser mesh, so the traction at no opening isn't quite zero. The guest was given no moment of its own in its relaxations. Proposed forms in which a layer peels off, or a whole dense plane of a clean face slides onto other sites, were left out, since in a metastable crystal they begin another phase. The slab's middle, with 4 of its atoms, was held as in the crystal. The rest was relaxed on 48 k-points, and the energy is on 121 k-points, with Methfessel–Paxton smearing of 0.4 eV and, where its faces differ, a dipole correction. A relaxation had that only if the slab has a gap and its two vacuum levels differ by over 1 eV. The closed cell has the same points in the plane, and its cut was opened by lengthening its third vector, with fewer points along that as it opens, which can move the curve's tail by up to 3% of the work. All values are from plane waves to 600 eV and the PAW datasets Al and O_GW_new. Stresses were corrected for the basis's Pulay stress. The clean cells were run without spin. PBEsol, RPBE and r²SCAN+rVV10 repeated the key energies, and the traction at r²SCAN's peak, as single points on its structures, strained to their own lattices, but for r²SCAN+rVV10, which is on r²SCAN's. The other functionals had the starting moments of r²SCAN's magnetic states, and tried no others. Bader's charges are from critic2. Neighbours are listed out to 3.44 Å, or to 1.22 times the nearest one's distance if that is more, and gaps are those on the k-mesh. There is no spin–orbit coupling, zero-point motion or temperature.", "known_errors": "Values of this sort haven't been checked against measurements. In a few tests, a finer k-mesh, a thicker slab or single points in a second code, our DFT code, moved a guest's change in the relaxed work by about 0.01 eV, or under 1% of its cell's work. A harder search of 9 random cases moved none by over 0.01 eV. Those forms are included, but a face, or a guest on a site, may have a lower one too. The changes in the rigid work and the traction depend far more on the guest's form, and on how it lies to the cut: with N in AlN, two equally low forms give the first as 0.0 and −1.0 eV. ", "change_in_the_relaxed_work_eV_per_guest": {"r2SCAN": -1.1, "PBEsol": -0.94, "RPBE": -1.05, "r2SCAN+rVV10": -1.06}, "agreement_on_that_change": "The methods agree on the sign. They span 0.16 eV, or 15% of their mean size.", "change_in_the_relaxed_work_percent": {"r2SCAN": -33.8, "PBEsol": -27.7, "RPBE": -38.7, "r2SCAN+rVV10": -28.0}, "change_in_the_rigid_work_eV_per_guest": {"r2SCAN": -0.97, "PBEsol": -0.84, "RPBE": -0.94, "r2SCAN+rVV10": -0.93}, "change_in_the_peak_traction_percent": {"r2SCAN": -24.0, "PBEsol": -16.0, "RPBE": -22.9, "r2SCAN+rVV10": -22.2}, "agreement_on_the_traction's_change": "The methods agree on the sign. They span 8 percentage points, or 38% of their mean size.", "relaxed_work_of_separation_J_per_m2": {"with_guests": {"r2SCAN": 1.252, "PBEsol": 1.413, "RPBE": 0.927, "r2SCAN+rVV10": 1.587}, "clean": {"r2SCAN": 1.89, "PBEsol": 1.954, "RPBE": 1.514, "r2SCAN+rVV10": 2.2}}, "peak_traction_GPa": {"with_guests": {"r2SCAN": 10.3, "PBEsol": 10.2, "RPBE": 8.33, "r2SCAN+rVV10": 10.9}, "clean": {"r2SCAN": 13.6, "PBEsol": 12.1, "RPBE": 10.8, "r2SCAN+rVV10": 14.0}}, "cut": {"bonds_broken_in_the_cell": "12 Al–Al of 2.82 Å", "outermost_atoms": "4 Al on both faces", "gap_between_its_atomic_planes_ang": 2.3}, "perfect_crystal_r2SCAN": {"space_group": "Fm-3m (225)", "conventional_cell_to_which_the_indices_refer": {"a_ang": 3.988}, "atoms": [{"element": "Al", "neighbours_ang": "12 Al at 2.820", "bader_charge_e": 0.0}]}, "guest_in_the_crystal_r2SCAN": {"distance_from_the_cut's_middle_ang": 0.53, "neighbours_ang": "3 Al at 1.853, 1 Al at 1.873, 9 Al at 3.325, 3 Al at 3.404", "bader_charge_e": -1.88, "expansion_along_the_normal_on_the_coarser_mesh_ang": 0.2, "that_on_the_finer_mesh_estimated_from_its_remaining_stress_ang": 0.24, "starts_on_the_coarser_mesh": [{"start": "one of the search's", "ended": "as the one given"}, {"start": "a shake of the best", "energy_eV": 0.0}], "structure": {"cell_ang": [[5.64, 0.0, 0.0], [2.82, 4.884, 0.0], [-2.82, -1.628, 16.314]], "atoms_ang": ["Al 1.398 0.759 1.325", "Al 2.818 1.579 3.564", "Al 4.218 2.387 5.876", "Al 5.630 3.202 8.165", "Al 7.038 4.015 10.484", "Al 8.455 4.833 12.780", "Al 9.858 5.644 15.091", "Al 2.804 3.204 1.212", "Al 4.218 4.004 3.564", "Al 5.629 4.829 5.858", "Al 7.038 5.641 8.165", "Al 8.451 6.456 10.466", "Al 9.858 7.264 12.780", "Al 11.347 8.040 15.075", "Al 4.218 0.754 1.212", "Al 5.618 1.579 3.564", "Al 7.038 2.388 5.858", "Al 8.447 3.202 8.165", "Al 9.858 4.019 10.466", "Al 11.262 4.833 12.780", "Al 12.679 5.734 15.075", "Al 5.633 3.204 1.212", "Al 7.038 4.015 3.543", "Al 8.448 4.829 5.858", "Al 9.858 5.644 8.157", "Al 11.266 6.456 10.466", "Al 12.679 7.272 12.732", "Al 14.010 8.040 15.075", "O 1.398 4.015 15.766"]}}, "guest_on_a_face_r2SCAN": {"face": "upper", "height_over_the_host's_outermost_atom_ang": 0.76, "neighbours_ang": "3 Al at 1.840, 3 Al at 3.392", "bader_charge_e": -1.77, "work_function_eV": {"upper_face": 4.0, "lower_face": 4.06}, "starts_on_the_coarser_mesh": [{"start": "one of the search's", "ended": "as the one given"}, {"start": "one of the search's", "energy_eV": 0.46, "face": "upper", "height_over_the_host's_outermost_atom_ang": 0.77, "neighbours_ang": "3 Al at 1.848, 1 Al at 3.210, 3 Al at 3.386"}, {"start": "a shake of the best", "energy_eV": 0.0}], "structure": {"cell_ang": [[5.64, 0.0, 0.0], [2.82, 4.884, 0.0], [0.0, 0.0, 26.3]], "atoms_ang": ["Al 1.408 0.814 6.219", "Al 2.819 1.628 8.540", "Al 4.228 2.442 10.848", "Al 5.639 3.257 13.158", "Al 7.046 4.069 15.484", "Al 8.459 4.885 17.753", "Al 9.826 5.674 20.141", "Al 2.819 3.258 6.219", "Al 4.231 4.069 8.539", "Al 5.639 4.885 10.848", "Al 7.049 5.699 13.158", "Al 8.459 6.516 15.484", "Al 9.881 7.320 17.755", "Al 11.279 8.190 20.141", "Al 4.230 0.814 6.219", "Al 5.639 1.631 8.539", "Al 7.049 2.442 10.848", "Al 8.459 3.257 13.158", "Al 9.872 4.069 15.484", "Al 11.279 4.898 17.755", "Al 12.732 5.674 20.141", "Al 5.639 3.257 6.212", "Al 7.047 4.069 8.539", "Al 8.459 4.885 10.839", "Al 9.869 5.699 13.158", "Al 11.279 6.513 15.447", "Al 12.677 7.320 17.755", "Al 14.099 8.141 19.950", "O 2.819 1.628 20.898"]}}, "clean_slab_r2SCAN": {"work_function_eV": 4.08, "largest_move_from_the_crystal's_sites_ang": 0.04}, "rigid_opening_with_guests_r2SCAN": {"columns": ["opening_ang", "energy_J_per_m2", "traction_GPa"], "rows": ["0 | 0.0 | -0.87", "0.25 | 0.148 | 9.71", "0.36 | 0.259 | 10.3", "0.45 | 0.352 | 10.1", "0.65 | 0.538 | 8.44", "0.9 | 0.722 | 6.44", "1.4 | 0.973 | 3.84", "2.2 | 1.187 | 1.76", "apart | 1.328 | –"]}, "rigid_opening_clean_r2SCAN": {"columns": ["opening_ang", "energy_J_per_m2", "traction_GPa"], "rows": ["0 | 0.0 | 0.33", "0.25 | 0.172 | 11.3", "0.45 | 0.427 | 13.6", "0.65 | 0.695 | 12.9", "0.9 | 0.986 | 10.3", "1.4 | 1.387 | 5.84", "2.2 | 1.692 | 2.41", "apart | 1.893 | –"]}, "run_times": ["r²SCAN relaxation of the crystal, in VASP (1 atoms): 97 s on 16 vCPUs (AMD EPYC).", "a search of cuts and their faces on the learned potential PET-MAD (7 atoms): 77 s on 16 vCPUs (AMD EPYC).", "r²SCAN relaxation of a slab, in VASP (7 atoms): 46 s on 16 vCPUs (AMD EPYC).", "r²SCAN relaxation of a slab, from a shake, in VASP (7 atoms): 198 s on 16 vCPUs (AMD EPYC).", "a search of faces in a wider cell on the learned potential PET-MAD (28 atoms): 206 s on 16 vCPUs (AMD EPYC).", "r²SCAN relaxation of a slab, in VASP, 3 runs (28 to 29 atoms): 111 to 813 s each on 32 vCPUs (AMD EPYC).", "r²SCAN relaxation of a slab, from a shake, in VASP, 2 runs (28 to 29 atoms): 769 to 1,255 s each on 32 vCPUs (AMD EPYC).", "a search of a guest's sites on the learned potential PET-MAD (28 atoms): 63 s on 16 vCPUs (AMD EPYC).", "r²SCAN single point of the closed cell, in VASP, 3 runs (28 to 29 atoms): 97 to 416 s each on 32 vCPUs (AMD EPYC, Intel Xeon).", "r²SCAN single point of a slab, in VASP, 4 runs (28 to 29 atoms): 180 to 247 s each on 32 vCPUs (AMD EPYC).", "r²SCAN single point of a partly opened cut, in VASP, 13 runs (28 to 29 atoms): 197 to 647 s each on 32 vCPUs (AMD EPYC, Intel Xeon).", "PBEsol relaxation of the crystal, in VASP (1 atoms): 20 s on 16 vCPUs (AMD EPYC).", "PBEsol single point of the closed cell, in VASP, 2 runs (28 to 29 atoms): 112 to 165 s each on 32 vCPUs (AMD EPYC).", "PBEsol single point of a slab, in VASP, 4 runs (28 to 29 atoms): 73 to 138 s each on 32 vCPUs (AMD EPYC, Intel Xeon).", "PBEsol single point of a partly opened cut, in VASP, 2 runs (28 to 29 atoms): 100 to 191 s each on 32 vCPUs (AMD EPYC, Intel Xeon).", "RPBE relaxation of the crystal, in VASP (1 atoms): 23 s on 16 vCPUs (AMD EPYC).", "RPBE single point of the closed cell, in VASP, 2 runs (28 to 29 atoms): 101 to 136 s each on 32 vCPUs (AMD EPYC).", "RPBE single point of a slab, in VASP, 4 runs (28 to 29 atoms): 60 to 142 s each on 32 vCPUs (AMD EPYC).", "RPBE single point of a partly opened cut, in VASP, 2 runs (28 to 29 atoms): 137 to 173 s each on 32 vCPUs (AMD EPYC).", "r²SCAN+rVV10 single point of the closed cell, in VASP, 2 runs (28 to 29 atoms): 144 to 243 s each on 32 vCPUs (Intel Xeon).", "r²SCAN+rVV10 single point of a slab, in VASP, 4 runs (28 to 29 atoms): 183 to 303 s each on 32 vCPUs (AMD EPYC, Intel Xeon).", "r²SCAN+rVV10 single point of a partly opened cut, in VASP, 2 runs (28 to 29 atoms): 382 to 847 s each on 32 vCPUs (AMD EPYC, Intel Xeon).", "a search of a guest's sites under the faces on the learned potential PET-MAD (28 atoms): 31 s on 16 vCPUs (Intel Xeon).", "a search of a guest's sites in the crystal on the learned potential PET-MAD (28 atoms): 137 s on 16 vCPUs (AMD EPYC).", "r²SCAN relaxation of the crystal with its guest, in VASP (29 atoms): 498 s on 32 vCPUs (Intel Xeon).", "r²SCAN relaxation of the crystal with its guest, from a shake, in VASP (29 atoms): 1,686 s on 32 vCPUs (AMD EPYC)."]}